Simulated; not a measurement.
{"series": "Mo clusters on bare Si(100), with buckled dimers (p(2×2))", "what_changes": "the number of atoms", "about": "These values are gathered from the members' own records, and the series may have further members that aren't given here. A pair of members is compared in the methods that have both. The methods disagree on it if two put it in opposite orders, each by more than any stated margin, and it's otherwise too close to tell if one is within that margin. Signs are counted likewise. A percentage is null where the mean size is within the margin. Agreement between methods doesn't show that they're right.", "quantities": [{"quantity": "heaped less flat, for the whole cluster (positive if flat is lower), in eV", "methods_and_checks": ["Slab DFT in our DFT code, on the lowest flat and heaped clusters that a search with learned potentials and DFT found. Each semilocal method relaxed those, and any hybrid's or VASP's values are single points. A positive binding is a gain. One that breaks or much stretches a bond of the slab counts as reacted, and is used only where no other was found, or where most clusters react. A cluster is heaped if an atom sits on top of others, or stands over 1.2 Å above one and clearly further from the slab, so an upright one counts. Any other is called flat, and can be tilted, puckered or even three-dimensional. Either may be a saddle. This method missed our own marks against measurements. In r²SCAN+rVV10, dimers' binding on metals had a median error of 47% (0.09 eV; always guessing the measured median gives 34%), too strong in 6 of 14, with the right sign in 10 of 11 changes over 0.1 eV. Lone atoms' binding, nearly all on metals, had a median error of 26% (0.53 eV; always guessing the measured median gives 15%), too strong in 21 of 26, with the right sign in 48 of 62 changes over 0.1 eV. Whether the flat cluster of six is the lower gave the observed wetting in 50 of 59 pairs, and wrongly said 'wets' in 9 and 'does not wet' in 0, while guessing that metals alone are wetted gets 50. No nitride, silica or passivated face was among these. The search can miss a form's lowest cluster, and the slab, its mesh or a sheet's cell can be too small. A search of twice the effort from another seed, on 25 random pairs whose surface mostly stays intact, ended over 0.1 eV lower for 8 of 129 structures and as much higher for 1 (by at most 1.2 eV, or 11% of that one's binding against free atoms). It found 6 forms that the first hadn't, and missed 3. With a denser mesh (and a metal one layer thicker) or a wider sheet, the binding per atom of 12 clusters of four against free atoms moved by at most 0.09 eV (2%). Heaped less flat moved by at most 0.11 eV (10% of its mean size), but for one case whose new search missed the lowest heap, by 2.0 eV."], "members": [{"member": "2 atoms", "note": "Its own record lists doubts.", "r²SCAN+rVV10": 1.3, "PBEsol": 1.08, "rev-vdW-DF2": 1.02, "HSE06+D3(BJ)": 1.14}, {"member": "3 atoms", "note": "Its flat form's atoms differ in height by 1.8 Å, so that form isn't a level layer. Its own record lists doubts.", "r²SCAN+rVV10": -0.07, "PBEsol": -0.34, "rev-vdW-DF2": -0.31}, {"member": "5 atoms", "note": "Its flat form's atoms differ in height by 1.8 Å, so that form isn't a level layer. A reacted structure lies 1.6 eV lower in r²SCAN+rVV10. Its own record lists doubts.", "r²SCAN+rVV10": -0.06, "PBEsol": -0.37}, {"member": "6 atoms", "note": "Its flat form's atoms differ in height by 1.9 Å, so that form isn't a level layer. A reacted structure lies 1.0 eV lower in r²SCAN+rVV10. Its own record lists doubts.", "r²SCAN+rVV10": -0.07, "HSE06+D3(BJ)": -0.1}], "agreement": {"margin": 0.05, "all methods": {"on_each_member's_sign": {"agree": 4, "disagree": 0}, "on_each_pair's_order": {"agree": 3, "disagree": 0, "too_close_to_tell": 1}}, "PBEsol against r²SCAN+rVV10": {"on_each_member's_sign": {"agree": 3, "disagree": 0}, "on_each_pair's_order": {"agree": 2, "disagree": 0, "too_close_to_tell": 1}, "mean_difference": -0.267, "mean_absolute_difference_as_percent_of_the_mean_size": 55.9, "mean_absolute_difference_in_changes_between_members_as_percent_of_their_mean_size": 6.6}, "rev-vdW-DF2 against r²SCAN+rVV10": {"on_each_member's_sign": {"agree": 2, "disagree": 0}, "on_each_pair's_order": {"agree": 1, "disagree": 0}, "mean_difference": -0.26, "mean_absolute_difference_as_percent_of_the_mean_size": 38.0, "mean_absolute_difference_in_changes_between_members_as_percent_of_their_mean_size": 2.9}, "HSE06+D3(BJ) against r²SCAN+rVV10": {"on_each_member's_sign": {"agree": 2, "disagree": 0}, "on_each_pair's_order": {"agree": 1, "disagree": 0}, "mean_difference": -0.095, "mean_absolute_difference_as_percent_of_the_mean_size": 13.9, "mean_absolute_difference_in_changes_between_members_as_percent_of_their_mean_size": 9.5}}}, {"quantity": "binding of the last atom, against a lone adatom, in eV", "methods_and_checks": ["Slab DFT in our DFT code, on the lowest flat and heaped clusters that a search with learned potentials and DFT found. Each semilocal method relaxed those, and any hybrid's or VASP's values are single points. A positive binding is a gain. One that breaks or much stretches a bond of the slab counts as reacted, and is used only where no other was found, or where most clusters react. A cluster is heaped if an atom sits on top of others, or stands over 1.2 Å above one and clearly further from the slab, so an upright one counts. Any other is called flat, and can be tilted, puckered or even three-dimensional. Either may be a saddle. This method missed our own marks against measurements. In r²SCAN+rVV10, dimers' binding on metals had a median error of 47% (0.09 eV; always guessing the measured median gives 34%), too strong in 6 of 14, with the right sign in 10 of 11 changes over 0.1 eV. Lone atoms' binding, nearly all on metals, had a median error of 26% (0.53 eV; always guessing the measured median gives 15%), too strong in 21 of 26, with the right sign in 48 of 62 changes over 0.1 eV. Whether the flat cluster of six is the lower gave the observed wetting in 50 of 59 pairs, and wrongly said 'wets' in 9 and 'does not wet' in 0, while guessing that metals alone are wetted gets 50. No nitride, silica or passivated face was among these. The search can miss a form's lowest cluster, and the slab, its mesh or a sheet's cell can be too small. A search of twice the effort from another seed, on 25 random pairs whose surface mostly stays intact, ended over 0.1 eV lower for 8 of 129 structures and as much higher for 1 (by at most 1.2 eV, or 11% of that one's binding against free atoms). It found 6 forms that the first hadn't, and missed 3. With a denser mesh (and a metal one layer thicker) or a wider sheet, the binding per atom of 12 clusters of four against free atoms moved by at most 0.09 eV (2%). Heaped less flat moved by at most 0.11 eV (10% of its mean size), but for one case whose new search missed the lowest heap, by 2.0 eV."], "members": [{"member": "2 atoms", "note": "Its own record lists doubts.", "r²SCAN+rVV10": 0.92, "PBEsol": -0.2, "rev-vdW-DF2": 0.24, "HSE06+D3(BJ)": 1.39}, {"member": "3 atoms", "note": "Its flat form's atoms differ in height by 1.8 Å, so that form isn't a level layer. Its own record lists doubts.", "r²SCAN+rVV10": 0.33, "PBEsol": 0.58, "rev-vdW-DF2": 0.77}, {"member": "4 atoms", "note": "Its flat form's atoms differ in height by 1.7 Å, so that form isn't a level layer. Its own record lists doubts.", "r²SCAN+rVV10": 1.29}, {"member": "5 atoms", "note": "Its flat form's atoms differ in height by 1.8 Å, so that form isn't a level layer. A reacted structure lies 1.6 eV lower in r²SCAN+rVV10. Its own record lists doubts.", "r²SCAN+rVV10": 0.34}, {"member": "6 atoms", "note": "Its flat form's atoms differ in height by 1.9 Å, so that form isn't a level layer. A reacted structure lies 1.0 eV lower in r²SCAN+rVV10. Its own record lists doubts.", "r²SCAN+rVV10": 0.91, "PBEsol": 0.5}], "agreement": {"margin": 0.05, "all methods": {"on_each_member's_sign": {"agree": 2, "disagree": 1}, "on_each_pair's_order": {"agree": 0, "disagree": 2, "too_close_to_tell": 1}}, "PBEsol against r²SCAN+rVV10": {"on_each_member's_sign": {"agree": 2, "disagree": 1}, "on_each_pair's_order": {"agree": 0, "disagree": 2, "too_close_to_tell": 1}, "mean_difference": -0.427, "mean_absolute_difference_as_percent_of_the_mean_size": 82.4, "mean_absolute_difference_in_changes_between_members_as_percent_of_their_mean_size": 232.2}, "rev-vdW-DF2 against r²SCAN+rVV10": {"on_each_member's_sign": {"agree": 2, "disagree": 0}, "on_each_pair's_order": {"agree": 0, "disagree": 1}, "mean_difference": -0.12, "mean_absolute_difference_as_percent_of_the_mean_size": 89.6, "mean_absolute_difference_in_changes_between_members_as_percent_of_their_mean_size": 189.8}}}, {"quantity": "energy per atom over the bulk metal, in eV", "methods_and_checks": ["Slab DFT in our DFT code, on the lowest flat and heaped clusters that a search with learned potentials and DFT found. Each semilocal method relaxed those, and any hybrid's or VASP's values are single points. A positive binding is a gain. One that breaks or much stretches a bond of the slab counts as reacted, and is used only where no other was found, or where most clusters react. A cluster is heaped if an atom sits on top of others, or stands over 1.2 Å above one and clearly further from the slab, so an upright one counts. Any other is called flat, and can be tilted, puckered or even three-dimensional. Either may be a saddle. This method missed our own marks against measurements. In r²SCAN+rVV10, dimers' binding on metals had a median error of 47% (0.09 eV; always guessing the measured median gives 34%), too strong in 6 of 14, with the right sign in 10 of 11 changes over 0.1 eV. Lone atoms' binding, nearly all on metals, had a median error of 26% (0.53 eV; always guessing the measured median gives 15%), too strong in 21 of 26, with the right sign in 48 of 62 changes over 0.1 eV. Whether the flat cluster of six is the lower gave the observed wetting in 50 of 59 pairs, and wrongly said 'wets' in 9 and 'does not wet' in 0, while guessing that metals alone are wetted gets 50. No nitride, silica or passivated face was among these. The search can miss a form's lowest cluster, and the slab, its mesh or a sheet's cell can be too small. A search of twice the effort from another seed, on 25 random pairs whose surface mostly stays intact, ended over 0.1 eV lower for 8 of 129 structures and as much higher for 1 (by at most 1.2 eV, or 11% of that one's binding against free atoms). It found 6 forms that the first hadn't, and missed 3. With a denser mesh (and a metal one layer thicker) or a wider sheet, the binding per atom of 12 clusters of four against free atoms moved by at most 0.09 eV (2%). Heaped less flat moved by at most 0.11 eV (10% of its mean size), but for one case whose new search missed the lowest heap, by 2.0 eV."], "members": [{"member": "2 atoms", "note": "Its own record lists doubts.", "r²SCAN+rVV10": 1.43, "PBEsol": 1.6, "rev-vdW-DF2": 1.66}, {"member": "3 atoms", "note": "Its flat form's atoms differ in height by 1.8 Å, so that form isn't a level layer. Its own record lists doubts.", "r²SCAN+rVV10": 1.47, "PBEsol": 1.38, "rev-vdW-DF2": 1.44}, {"member": "4 atoms", "note": "Its flat form's atoms differ in height by 1.7 Å, so that form isn't a level layer. Its own record lists doubts.", "r²SCAN+rVV10": 1.25}, {"member": "5 atoms", "note": "Its flat form's atoms differ in height by 1.8 Å, so that form isn't a level layer. A reacted structure lies 1.6 eV lower in r²SCAN+rVV10. Its own record lists doubts.", "r²SCAN+rVV10": 1.31, "PBEsol": 1.18, "rev-vdW-DF2": 1.29}, {"member": "6 atoms", "note": "Its flat form's atoms differ in height by 1.9 Å, so that form isn't a level layer. A reacted structure lies 1.0 eV lower in r²SCAN+rVV10. Its own record lists doubts.", "r²SCAN+rVV10": 1.26, "PBEsol": 1.15}], "agreement": {"margin": 0.04, "all methods": {"on_each_member's_sign": {"agree": 4, "disagree": 0}, "on_each_pair's_order": {"agree": 4, "disagree": 0, "too_close_to_tell": 2}}, "PBEsol against r²SCAN+rVV10": {"on_each_member's_sign": {"agree": 4, "disagree": 0}, "on_each_pair's_order": {"agree": 4, "disagree": 0, "too_close_to_tell": 2}, "mean_difference": -0.04, "mean_absolute_difference_as_percent_of_the_mean_size": 9.1, "mean_absolute_difference_in_changes_between_members_as_percent_of_their_mean_size": 122.7}, "rev-vdW-DF2 against r²SCAN+rVV10": {"on_each_member's_sign": {"agree": 3, "disagree": 0}, "on_each_pair's_order": {"agree": 2, "disagree": 0, "too_close_to_tell": 1}, "mean_difference": 0.06, "mean_absolute_difference_as_percent_of_the_mean_size": 6.7, "mean_absolute_difference_in_changes_between_members_as_percent_of_their_mean_size": 162.5}}}]}